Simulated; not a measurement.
{"series": "Pairs of C on a site of N with a defect on a site of B in zinc-blende BN, at the charge -1", "what_changes": "the partner", "about": "These values are gathered from the members' own records, and the series may have further members that aren't given here. A pair of members is compared in the methods that have both. The methods disagree on it if two put it in opposite orders, each by more than any stated margin, and it's otherwise too close to tell if one is within that margin. Signs are counted likewise. A percentage is null where the mean size is within the margin. Agreement between methods doesn't show that they're right.", "quantities": [{"quantity": "the relaxation volume with the Fermi level tied to the valence band's edge, in Å³", "methods_and_checks": ["Plane-wave PAW DFT, from supercells' stresses, with each method on its own lattice. Against measurements, and as a share of their mean size, HSE06 missed the volumes of 12 dopants in Si, Ge, GaAs and diamond by 20% on average, the pressure shifts of 16 levels in Si, Ge, GaAs and InP by 19%, and the traceless dipoles of 6 defects in Si and diamond by 26%, with every clear sign right. Most of those levels' shifts are largely the band's own. No other host was checked, and so no oxide or nitride."], "members": [{"member": "Be on a site of B", "HSE06": 4.8, "DD-r²SCAN": 4.8, "r²SCAN": 4.8}, {"member": "Mg on a site of B", "HSE06": 11.7, "DD-r²SCAN": 11.7, "r²SCAN": 11.8}, {"member": "a vacancy of B", "HSE06": 2.6, "DD-r²SCAN": 2.7, "r²SCAN": 2.6}], "agreement": {"margin": 0.7, "all methods": {"on_each_member's_sign": {"agree": 3, "disagree": 0}, "on_each_pair's_order": {"agree": 3, "disagree": 0}}, "DD-r²SCAN against HSE06": {"on_each_member's_sign": {"agree": 3, "disagree": 0}, "on_each_pair's_order": {"agree": 3, "disagree": 0}, "mean_difference": 0.0333, "mean_absolute_difference_as_percent_of_the_mean_size": 0.5, "mean_absolute_difference_in_changes_between_members_as_percent_of_their_mean_size": 1.1}, "r²SCAN against HSE06": {"on_each_member's_sign": {"agree": 3, "disagree": 0}, "on_each_pair's_order": {"agree": 3, "disagree": 0}, "mean_difference": 0.0333, "mean_absolute_difference_as_percent_of_the_mean_size": 0.5, "mean_absolute_difference_in_changes_between_members_as_percent_of_their_mean_size": 1.1}}}]}